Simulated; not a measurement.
{"property": "local vibrational modes of a defect", "host": "4H-SiC", "formula": "SiC", "defect": "C on a site of Si paired with O on a site of C", "symbol": "C_Si–O_C", "charge": "+2", "space_group_of_the_host": "P6_3mc", "series": ["Local modes of C on a site of Si paired with another defect, in 4H-SiC", "Local modes of C_Si–O_C in 4H-SiC, by charge", "Local modes of C_Si–O_C(+2) across hosts"], "method": "Every value is calculated by DFT, and not measured, in the plane-wave PAW program VASP 6.6.1, and is in the meta-GGA r²SCAN unless it's under another method's name. The cell has 96 sites, on the lattice of r²SCAN in our DFT code, with one mean-value k-point, a cutoff of 500 eV and the PAW files C_GW_new, O_GW_new and Si. Its charge has a uniform background, and its forces no correction for that. Each run began with a rough one in PBEsol, from neutral atoms, whose mismatch in charge can set off a BRMIX warning there. The form and spin that it starts from were the lowest at this charge in HSE06, in a search of many sites, shapes and spins in our DFT code, on an earlier build, in which this charge is stable for some Fermi levels. That leaves out states whose carrier spreads into the host's bands. Such a search misses a lower form in about 4% of cases. r²SCAN relaxed that start, and moved each light atom (C#1 and O#2) by ±0.02 Å along three axes. The other force constants began as the perfect supercell's in r²SCAN, with guessed springs for new bonds. Those that a local mode needs were then calculated, by further moves along it, until at least 95% of it lay along calculated moves. That analysis is by our own code. To compare methods, the screened hybrid HSE06 and the GGAs PBEsol and RPBE were each set to relax the defect in that cell, and to move it there along the highest of those modes, up to three (only the highest of a degenerate set), allowing for a small change in their shape. All keep that one lattice. Each method's own would change its values. There is no dispersion term, spin–orbit coupling, temperature or zero-point expansion of the lattice.", "lab_check": "For modes of heavier atoms, r²SCAN passed a check against 45 measured lines in semiconductors, with none in an oxide. It found no mode for one. Its harmonic values of the rest were 2.0% off on average and 9% at worst, and its changes between defects in one host were 8% off, with the right sign in 269 of the 270 that were over 3%. HSE06 was about 2% off, and PBEsol and RPBE 3 to 4% too low. Over both H and heavier atoms, 45 isotope shifts were 4.6% off. Most of the measured lines were read in abstracts, reviews and tables, and no mode in a gap of the host's bands was among them.", "known_error": "In 95 defects in oxides, nitrides and other crystals with wide gaps, a cell of about twice this size changed local modes by 0.5% on average and 2.6% at most, but for one that relaxed otherwise. A 2×2×2 k-mesh changed those of about 120 defects by 0.2% on average and 3% at most. Harder PAW files at 950 eV changed 115 defects' modes by 0.5% on average and 7% at most. Moving every atom changed three defects' by at most 0.2%. A mode near a band's edge can count as local in one cell and not in another, and one can be missed if it's weakly localised, above all in a gap, or if it lies mostly on a displaced neighbour. Under 1,000 cm⁻¹ HSE06's values, which come from its forces, are now and then rough. ", "definitions": "A local mode here lies outside the perfect crystal's phonon bands (over 1% above their top, or in a gap and 2.5% clear of them), and has at least 30% of its kinetic energy on the light atoms and their neighbours. The defect's other atoms may have modes of their own, which are given apart, and only where they were calculated and lie over 2% above the bands. The point group is that of the atoms within about 3 Å of the defect, to 0.05 Å. Modes that it makes degenerate are given as one, at their mean, since the cell's shape and its k-points can split them, and can lower the point group too. Wavenumbers are harmonic unless they're called anharmonic, and are for each element's commonest isotope. Whether a mode shows in infrared absorption or Raman scattering isn't calculated. A light atom's force constants and own wavenumbers are with every other atom held, along its three principal axes, and aren't lines of a spectrum. Its quartiles are those of the wavenumbers among which its kinetic energy along that axis is shared once all atoms move. Inside the host's bands these are rough, since they rest mostly on the perfect crystal's force constants, and are no sharp lines. A small v is a vacancy.", "structure_in_r²SCAN": {"shape": "One C lies 0.50 Å from a 4-fold site of Si, with 3 C at 1.52 to 1.53 Å. One O lies 0.36 Å from a 4-fold site of C, with 3 Si at 1.84 to 1.85 Å. Those two atoms are 2.74 Å apart.", "point_group": "Cs", "atoms_Å": {"C#1": "0.000 0.000 0.000", "O#2": "2.233 1.294 -0.927", "C#3": "0.355 -1.313 -0.684", "C#4": "-0.964 0.965 -0.681", "C#5": "0.341 0.197 1.477", "Si#6": "1.996 2.962 -0.191", "Si#7": "3.560 0.251 -0.191", "Si#8": "2.002 1.162 -2.753"}, "largest_force_left_eV/Å": 0.003}, "electrons_in_r²SCAN": {"net_spin_μB": 0, "least_gap_within_one_spin_at_the_k_point_eV": 1.85, "energies_of_other_net_spins_above_it_unrelaxed_eV": {"2 μB": 1.83}}, "top_of_the_host's_phonon_bands_in_r²SCAN": "956 cm⁻¹, from the force constants of a perfect cell of 160 sites. Those lack the long-range field of the longest longitudinal optical waves, which may lie higher, or in a gap. Without that field a gap among the optical bands can also close, and a mode in it then isn't listed.", "local_modes": [{"r²SCAN_wavenumber_cm⁻¹": 1014, "degeneracy": 1, "lies": "6% above the host's phonon bands", "shares_of_its_kinetic_energy": {"C#1": 0.53, "C#3": 0.16, "C#4": 0.11, "C#5": 0.06}, "moves_for_a_longest_of_1": {"C#1": "-0.43 0.88 0.20", "C#3": "0.27 -0.43 -0.20", "C#4": "0.17 -0.41 0.03", "C#5": "0.12 -0.30 -0.09"}, "changes_of_bonds_with_those_moves": {"C#1–C#3": 1.47, "C#1–C#4": -1.13, "C#1–C#5": -0.3}, "direction_of_C#1's_move": "79° from the c axis", "isotopes_in_r²SCAN": [{"change": "¹³C in place of ¹²C at C#1", "wavenumber_cm⁻¹": 994, "shift_cm⁻¹": -20.4}], "by_method_cm⁻¹": {"r²SCAN": 1014, "HSE06": 1045, "PBEsol": 1032, "RPBE": 1022}, "methods'_range_as_%_of_their_mean": 3.0}, {"r²SCAN_wavenumber_cm⁻¹": 1010, "degeneracy": 1, "lies": "6% above the host's phonon bands, but so near them that the longest longitudinal optical waves, which the cell lacks, may reach it", "shares_of_its_kinetic_energy": {"C#1": 0.52, "C#5": 0.14, "C#4": 0.11, "C#3": 0.07}, "moves_for_a_longest_of_1": {"C#1": "-0.37 0.02 -0.93", "C#3": "0.07 0.04 0.36", "C#4": "0.16 -0.14 0.40", "C#5": "0.26 0.07 0.45"}, "changes_of_bonds_with_those_moves": {"C#1–C#3": -0.49, "C#1–C#4": -1.03, "C#1–C#5": 1.48}, "direction_of_C#1's_move": "22° from the c axis", "isotopes_in_r²SCAN": [{"change": "¹³C in place of ¹²C at C#1", "wavenumber_cm⁻¹": 990, "shift_cm⁻¹": -19.6}], "by_method_cm⁻¹": {"r²SCAN": 1010, "HSE06": 1039, "PBEsol": 1027, "RPBE": 1017}, "methods'_range_as_%_of_their_mean": 2.9}], "light_atoms_in_r²SCAN": [{"atom": "C#1", "neighbours_Å": {"C#3": 1.522, "C#4": 1.524, "C#5": 1.529}, "principal_axes": [{"axis": "-0.36 0.86 0.35", "force_constant_eV/Å²": 31.1, "own_wavenumber_cm⁻¹": 839, "quartiles_cm⁻¹": [560, 1010, 1010]}, {"axis": "-0.45 0.17 -0.88", "force_constant_eV/Å²": 30.7, "own_wavenumber_cm⁻¹": 835, "quartiles_cm⁻¹": [560, 1010, 1010]}, {"axis": "0.82 0.48 -0.32", "force_constant_eV/Å²": 21.7, "own_wavenumber_cm⁻¹": 702, "quartiles_cm⁻¹": [570, 760, 810]}]}, {"atom": "O#2", "neighbours_Å": {"Si#6": 1.839, "Si#7": 1.842, "Si#8": 1.846}, "principal_axes": [{"axis": "-0.44 0.89 0.13", "force_constant_eV/Å²": 15.9, "own_wavenumber_cm⁻¹": 519, "quartiles_cm⁻¹": [490, 520, 550]}, {"axis": "-0.42 -0.08 -0.90", "force_constant_eV/Å²": 15.0, "own_wavenumber_cm⁻¹": 504, "quartiles_cm⁻¹": [470, 510, 540]}, {"axis": "0.79 0.45 -0.41", "force_constant_eV/Å²": 9.75, "own_wavenumber_cm⁻¹": 407, "quartiles_cm⁻¹": [320, 400, 450]}]}], "bonds_by_method_Å": {"mean from C#1 to C#3, C#4 and C#5": {"r²SCAN": 1.525, "HSE06": 1.52, "PBEsol": 1.517, "RPBE": 1.523}, "mean from O#2 to Si#6, Si#7 and Si#8": {"r²SCAN": 1.842, "HSE06": 1.84, "PBEsol": 1.844, "RPBE": 1.849}}, "host_crystal": {"primitive_cell_Å": ["3.0779 0.0000 0.0000", "-1.5390 2.6655 0.0000", "0.0000 0.0000 10.0772"], "supercell_matrices": {"96 sites": [[4, 2, 0], [-2, 2, 0], [1, 2, 1]]}}, "run_times": ["r²SCAN relaxation, force constants and local modes, in VASP, in the small cell (96 atoms): 4,420 s on 16 vCPUs (AMD EPYC).", "HSE06 relaxation and displacements, in VASP, in the small cell (96 atoms): 1,188 s on 32 vCPUs (Intel Xeon).", "PBEsol relaxation and displacements, in VASP, in the small cell (96 atoms): 351 s on 16 vCPUs (AMD EPYC).", "RPBE relaxation and displacements, in VASP, in the small cell (96 atoms): 200 s on 16 vCPUs (AMD EPYC).", "r²SCAN single point at another spin, in VASP, in the small cell (96 atoms): 256 s on 16 vCPUs (AMD EPYC)."]}